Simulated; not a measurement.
{"material": "epitaxial SrHfO₃ on Ge(001), with 0 added O atoms", "what": "A dielectric film's permittivity, and the inverse capacitance of its ideal interface, calculated in r²SCAN+rVV10", "check_against_measurements": "Neither the interface capacitance nor the permittivity was checked against measurements on such a channel. On six capacitors the same method's interface capacitance failed its check, doing worse than guessing. So it is only this model interface's, and shouldn't be taken for a real device's.", "starting_cell": "A slab has 20 Å of the channel, at r²SCAN's lattice from VASP, under 16 Å of the insulator, in a cell of 65 Å² with vacuum on both sides. Hydrogen closes the channel's back, and one of its deep planes is held. The film's crystal is of the Pnma type, strained in the plane by -1.4%. The channel's top atoms form rows of dimers, with half a layer of Sr in their troughs, and the film begins and ends with a plane of its alkaline-earth oxide. The interface has no added oxygen, or one O on each atom of a dimer (four a cell), or one within each dimer too (six). Each was started at three shifts. r²SCAN in our DFT code (PAW, 500 eV) relaxed 9 slabs, to 0.04 eV/Å. The lowest sound one with each amount of oxygen is kept. This one is 5.2 eV above the lowest that was kept, in r²SCAN, with oxygen priced where Ge and quartz-like GeO₂ coexist. The runs that made it aren't among those below.", "relaxation": "r²SCAN+rVV10 in our DFT code relaxed that cell again, to 0.01 eV/Å, on r²SCAN's lattice, at which it leaves the channel in slight tension (about 0.6% in Ge), with no spin and with only its lowest 3 Å held. No atom moved more than 0.38 Å. It wasn't searched for unstable modes.", "warnings": ["The channel is only about 2 to 3 nm thick, so it is a quantum well and not a wafer's inversion layer. The inverse capacitance includes the carriers' depth in it, and so depends on its thickness, on their sign and density, and on whether the interface holds them. In many such cells they spread through the whole well.", "The k-mesh is too coarse to resolve the subbands away from Γ, or any other valleys, and there is no spin–orbit coupling. Neither effect was tested."], "definitions": "The permittivity is along the film's normal. For a film of thickness t, 1/C per area is t/(ε ε₀) plus this one interface's inverse capacitance, and a capacitor's other interface adds its own. t counts from an arbitrary plane between the two sides, at the height 29.19 Å in the structure below, and each Å by which that plane is moved into the film adds 11.29/ε m²/F. A negative value only means that the film acts thinner than t. The added oxide thickness is the same quantity in Å of SiO₂. The channel's quantum capacitance is left out, and is a further term in series, which can be far larger.", "with_relaxed_ions": {"method": "r²SCAN+rVV10, on 3×3 k-points with 0.026 eV of Fermi–Dirac smearing. A charged sheet over the film draws in 3×10¹² holes per cm², and the values come from a straight line through the potential's change in the film. The ions relax in its field, at 0 K, with the film free along its normal and in shear but clamped in its plane. Constant forces cancel those that the first relaxation left.", "program": "Our DFT code (PAW, 500 eV)", "known_error": "The inverse capacitance depends on the model by several m²/F. Two of CaF₂ on Si(111), with 20 and 30 Å of Si, differ by 3.2. Four of SiO₂ on Si(001), with different bonding, were nearly 5 apart in a trial, which missed our bar of 2.9. The permittivity's error is unknown here. In thicker, unstrained crystalline films on metals it was a median of 4% from measurements, but four of five above 30 were 18 to 110% too high.", "warnings": ["Some of these results are doubtful; see the notes after them."], "why_null": "The film is too thin or uneven for one permittivity, which varies by 27% in its middle.", "errors_from_the_lines_bend_and_any_leak_alone": {"permittivity": 7.0, "inverse_capacitance_m2_per_F": 0.9}, "static_permittivity": null, "inverse_interface_capacitance_m2_per_F": 8.6, "added_oxide_thickness_A": 3.0, "notes_on_the_results": {"warnings": ["The gate stack's results may be inaccurate because the permittivity varies by 26.9% near the middle of the film. Use a thicker film of one material."]}}, "with_frozen_ions": {"method": "r²SCAN+rVV10, on 3×3 k-points with 0.026 eV of Fermi–Dirac smearing. A charged sheet over the film draws in 3×10¹² holes per cm², and the values come from a straight line through the potential's change in the film. The ions are frozen.", "program": "Our DFT code (PAW, 500 eV)", "known_error": "The inverse capacitance depends on the model by several m²/F. Two of CaF₂ on Si(111), with 20 and 30 Å of Si, differ by 3.2. Four of SiO₂ on Si(001), with different bonding, were nearly 5 apart in a trial, which missed our bar of 2.9. The permittivity's error is unknown here. In thicker, unstrained crystalline films on metals it was 5% too high on average.", "errors_from_the_lines_bend_and_any_leak_alone": {"permittivity": 0.04, "inverse_capacitance_m2_per_F": 0.2}, "electronic_permittivity": 4.2, "inverse_interface_capacitance_m2_per_F": 8.9, "added_oxide_thickness_A": 3.1}, "structure": {"about": "As relaxed above.", "cell_in_the_plane_A": [[8.033, 0.0], [0.0, 8.033]], "symbols": "Ge Ge Ge Ge Ge Ge Ge Ge Ge Ge Ge Ge Ge Ge Ge Ge Ge Ge Ge Ge Ge Ge Ge Ge Ge Ge Ge Ge Ge Ge Ge Ge Ge Ge Ge Ge Ge Ge Ge Ge Ge Ge Ge Ge Ge Ge Ge Ge Ge Ge Ge Ge Ge Ge Ge Ge Ge Ge Ge Ge H H H H H H H H Sr Sr Sr Sr O O O O Sr Sr O O O O Hf Hf Hf Hf O O O O Sr Sr O O O O Sr Sr O O O O Hf Hf Hf Hf O O O O Sr Sr O O O O Sr Sr O O O O Hf Hf Hf Hf O O O O Sr Sr O O O O Sr Sr", "positions_A": "0.65 4.02 27.21; 0.65 0.00 27.23; 3.37 0.00 27.24; 3.36 4.02 27.24; 0.19 6.03 25.74; 0.19 2.01 25.74; 3.81 6.03 25.76; 3.81 2.01 25.76; 2.01 6.03 24.14; 2.01 2.01 24.14; 6.02 6.03 24.48; 6.02 2.01 24.48; 2.01 4.02 22.79; 2.01 0.00 22.79; 6.02 0.00 23.03; 6.02 4.02 23.03; -0.06 4.02 21.51; -0.06 0.00 21.51; 4.07 0.00 21.51; 4.07 4.02 21.51; -0.04 6.03 20.10; -0.04 2.01 20.10; 4.06 6.03 20.10; 4.06 2.01 20.10; 2.01 6.03 18.73; 2.01 2.01 18.73; 6.02 6.03 18.65; 6.02 2.01 18.65; 2.01 4.02 17.31; 2.01 0.00 17.31; 6.02 0.00 17.26; 6.02 4.02 17.26; 0.01 4.02 15.88; 0.01 0.00 15.88; 4.00 0.00 15.88; 4.00 4.02 15.88; 0.01 6.03 14.47; 0.01 2.01 14.47; 4.01 6.03 14.47; 4.01 2.01 14.47; 2.01 6.03 13.06; 2.01 2.01 13.06; 6.02 6.03 13.07; 6.02 2.01 13.07; 2.01 4.02 11.65; 2.01 0.00 11.65; 6.03 0.00 11.67; 6.03 4.02 11.67; 0.00 4.02 10.26; 0.00 0.00 10.26; 4.02 0.00 10.26; 4.02 4.02 10.26; 0.00 6.02 8.85; 0.00 2.01 8.85; 4.02 6.02 8.85; 4.02 2.01 8.85; 2.01 6.02 7.47; 2.01 2.01 7.47; 6.02 6.02 7.47; 6.02 2.01 7.47; 2.01 4.83 6.50; 2.01 7.22 6.50; 2.01 3.21 6.50; 2.01 0.81 6.50; 6.02 4.83 6.50; 6.02 7.22 6.50; 6.02 0.81 6.50; 6.02 3.21 6.50; 6.02 6.02 28.01; 6.02 2.02 28.02; 3.85 4.02 42.77; 0.07 4.02 42.75; 6.09 6.26 42.91; 6.10 1.79 42.91; 2.03 5.78 42.92; 2.03 2.26 42.92; -0.15 0.01 42.79; 4.12 0.00 42.79; 1.54 0.01 41.04; 0.01 5.57 40.80; 0.01 2.48 40.80; 5.57 4.02 41.02; 2.02 6.04 40.88; 6.03 6.02 40.88; 6.03 2.02 40.88; 2.02 2.00 40.88; -1.55 0.01 40.67; 4.03 6.51 40.88; 4.03 1.54 40.89; 2.48 4.02 40.67; -0.04 4.02 38.76; 4.05 4.02 38.71; 2.09 6.25 38.79; 2.09 1.79 38.79; -2.05 5.86 38.76; -2.05 2.19 38.76; 4.04 0.01 38.77; 0.08 0.01 38.77; 5.63 0.01 36.79; 4.05 5.59 36.63; 4.05 2.45 36.63; 1.64 4.02 36.95; 6.06 6.03 36.69; 6.06 2.02 36.69; 2.04 6.03 36.72; 2.04 2.01 36.72; 2.47 0.01 36.52; 0.03 6.48 36.76; 0.03 1.57 36.77; -1.53 4.02 36.55; 4.04 4.02 34.62; 0.04 4.02 34.60; 6.13 6.17 34.59; 6.13 1.88 34.59; 1.95 5.81 34.67; 1.95 2.23 34.67; 0.00 0.01 34.69; 4.14 0.01 34.65; 1.62 0.01 32.78; 0.04 5.57 32.48; 0.04 2.47 32.48; 5.61 4.02 32.61; 2.07 6.04 32.60; 6.09 6.03 32.47; 6.09 2.01 32.47; 2.07 2.01 32.60; -1.49 0.01 32.36; 4.07 6.48 32.64; 4.07 1.57 32.64; 2.48 4.02 32.47; 0.40 4.02 30.56; 4.04 4.02 30.61; 2.06 6.16 30.57; 2.06 1.88 30.57; -2.12 5.94 30.36; -2.13 2.10 30.36; 3.92 0.01 30.63; 0.31 0.01 30.60"}, "run_times": ["r²SCAN+rVV10 relaxation of the stack in our DFT code (138 atoms): 648 s on 16 vCPUs (AMD EPYC).", "r²SCAN+rVV10 gating of the stack with frozen ions in our DFT code (138 atoms): 915 s on 16 vCPUs (AMD EPYC).", "r²SCAN+rVV10 gating of the stack with relaxed ions in our DFT code (138 atoms): 3,151 s on 32 vCPUs (AMD EPYC)."]}